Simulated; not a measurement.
{"material": "Fddd TiSi₂(111) on P4₂/mnm TiO₂(100)", "family": "metals on semiconductors and insulators", "design": {"substrate": "TiO2", "film": "TiSi2", "fit": 1}, "method": "One abrupt interface between two stoichiometric slabs in vacuum, at 0 K, with the film strained to the substrate. Indices are on the axes of each space group's standard setting. Each crystal was relaxed beforehand in r²SCAN+rVV10 in VASP. The learned potential PET-MAD ranked its faces and endings, and with D3 chose the arrangement, and but for magnetic metals and some other magnets set the film's thinning and inner displacements and each slab's far face, which DFT holds as they are. r²SCAN+rVV10 in our DFT code (PAW, 480 eV, dipole correction) relaxed up to 6 Å on each side of the interface, and the same atoms of each slab alone, for up to three pairs of endings. The values are those of the pair with the highest work of separation less the cost of its two cuts, which is the potential's less what the bare slabs gain in DFT. Band edges are those of the unstrained bulk crystals in HSE06, plus any spin–orbit shift from r²SCAN in VASP, lined up by the atoms' potentials in each slab's middle, and followed to the interface along any field there.", "check_against_measurements": {"summary": "The barriers were compared with published measurements on 249 pairs, whatever face was measured and with a pair's two barriers related by its measured gap, and were 0.45 eV off for electrons and 0.53 for holes (root mean square), with the largest misses on wide gaps. Their differences between two substrates under one metal beat predicting none, though for electrons only narrowly without the gaps of over 5 eV, but those between two metals on one substrate didn't: they were 0.44 eV off against 0.38, though 70% of those measured at 0.2 eV or more had the right sign. The works were compared with those of 62 pairs, mostly from liquid drops on ceramics or glass and then raised by 28% (the median by which the solid metals' calculated surface energies exceed their liquids' measured surface tensions), and were 0.76 J/m² too high on average, most of all on nitrides, SiC and diamond, and their differences were worse than predicting none (1.04 against 0.54 J/m²). The dipole is unchecked. Where two metals' barriers were calculated to differ by 0.65 eV or more, the measured difference was typically a third of that, so a ranking of metals is the calculation's, and may not hold in real contacts. The 25 electron barriers that were calculated at 0.6 eV or less, with 1.5 eV or more for holes, were 0.5 eV too low on average. About a fifth of the library was added after this comparison: most of its magnets, ordered alloys and semimetals, every crystal of over 24 atoms, and those with Pr, Nd or a noble gas. Eleven electron barriers with those metals, seven of them Cr's, were then 0.77 eV off, or 0.43 without Cr on BN, which was 2.2 eV too low. Three more were stopped unfinished.", "properties": {"electron barrier": {"bar": "missed, with an error in a change of substrate of 0.63 eV, against a bar of 0.40 and 1.31 for predicting no change", "least_change_taken_as_resolved": "0.65 eV"}, "hole barrier": {"bar": "missed, with an error in a change of substrate of 0.80 eV, against a bar of 0.40 and 1.71 for predicting no change", "least_change_taken_as_resolved": "0.8 eV"}}, "failed": {"a barrier's change between two metals on one substrate": "an error of 0.44 eV, against a bar of 0.40 and 0.38 for predicting no change", "work of separation": "an error in a change of 1.04 J/m², against a bar of 0.45 and 0.54 for predicting no change"}}, "known_limit": "Against measurements of liquid metals on crystals with a gap, this method's works of separation did worse than predicting no change. They are those of ideal, clean faces, and can be many times the measured ones, above all on diamond, SiC and nitrides.", "warnings": ["Nothing tests whether the two crystals would react, or whether this interface could be grown. Other faces, endings or oxygen contents can give very different values."], "caution": "Some of these results are doubtful; see the notes after them.", "substrate": {"formula": "TiO2", "space_group": "P4_2/mnm", "lattice_lengths_A": [4.587, 4.587, 2.957], "face": "(100)", "cells_in_the_ending": 1, "outer_planes_before_relaxing": "O, Ti at 0.9 Å, O at 1.8 Å, O at 2.3 Å", "hse06_gap_eV": 3.37, "r2scan_rvv10_gap_without_spin_orbit_coupling_eV": 2.21, "spin_orbit_coupling_included": false, "bare_ionisation_energy_eV": 8.38, "bare_electron_affinity_eV": 5.0}, "film": {"formula": "TiSi2", "space_group": "Fddd", "lattice_lengths_A": [4.777, 8.226, 8.508], "face": "(111)", "cells_in_the_ending": 1, "outer_planes_before_relaxing": "Si, Si at 0.9 Å, Ti at 1.3 Å, Ti at 2.2 Å", "note": "The lattice lengths are the unstrained crystal's, and the bare levels the strained film's.", "bare_work_function_eV": 4.61}, "fit": "3 cells of TiSi₂(111) on 5 of TiO₂(100), with [2-1-1] along [012], in 67.8 Å² and 192 atoms; the film is strained by +2.5% and −2.0% in the plane and −0.2% along its normal", "values": {"electron_barrier_eV": 0.45, "hole_barrier_eV": 2.92, "work_of_separation_J_per_m2": 0.99, "shortest_distance_across_A": 1.63, "interface_dipole_eV": -0.85}, "standard_errors": {"electron_barrier_eV": 0.2, "hole_barrier_eV": 0.2, "interface_dipole_eV": 0.2}, "definitions": {"electron_barrier_eV": "The substrate's conduction edge less the Fermi level.", "hole_barrier_eV": "The Fermi level less the substrate's valence edge.", "work_of_separation_J_per_m2": "The energy to part the interface into two relaxed slabs, with the film still strained.", "shortest_distance_across_A": "The shortest distance between an atom of the substrate and one of the film.", "interface_dipole_eV": "How far joining raises the film's levels against the substrate's, from where a common vacuum level puts them.", "standard_errors": "Rough allowances for tied endings, a field in a slab, charge in r²SCAN's bands or a semimetal's gap on the k-mesh. They aren't statistical, and leave out the method's own error."}, "search": ["the learned potential PET-MAD, with D3's dispersion, relaxed 32 placings, and has a work of separation of 1.50 J/m² for this one", "TiO₂ ends, before relaxing and in one cell of its face, in O, Ti at 0.9 Å, O at 1.8 Å, O at 2.3 Å", "TiSi₂ ends, before relaxing and in one cell of its face, in Si, Si at 0.9 Å, Ti at 1.3 Å, Ti at 2.2 Å"], "other_endings": [], "bonding": "shortest distance across 1.63 Å (Si–O, the film's atom first); contacts within 1.17 times their covalent radii and 0.7 Å of both atoms' shortest: Si–O 7.4 per nm² at 1.63–1.77 Å, Ti–O 4.4 per nm² at 2.04–2.21 Å, Si–Ti 4.4 per nm² at 2.68–3.15 Å", "structure": {"cell_A": [[-5.915, 4.587, 0.0], [-2.957, -9.175, 0.0], [0.0, 0.0, 46.08]], "symbols": "O Ti O O Ti O O Ti O O Ti O O Ti O O Ti O O Ti O O Ti O O Ti O O Ti O O Ti O O Ti O O Ti O O Ti O O Ti O O Ti O O Ti O O Ti O O Ti O O Ti O O Ti O O Ti O O Ti O O Ti O O Ti O O Ti O O Ti O O Ti O O Ti O O Ti O O Ti O O Ti O O Ti O O Ti O O Ti O O Ti O O Ti O O Ti O O Ti O O Ti O Si Si Ti Ti Si Si Si Si Ti Ti Si Si Si Si Ti Ti Si Si Si Si Ti Ti Si Si Si Si Ti Ti Si Si Si Si Ti Ti Si Si Si Si Ti Ti Si Si Si Si Ti Ti Si Si Si Si Ti Ti Si Si Si Si Ti Ti Si Si Si Si Ti Ti Si Si Si Si Ti Ti Si Si", "substrate_atoms": 120, "positions_from_the_learned_potential_A": [[-5.92, -2.87, 6.65], [-4.44, -2.38, 7.63], [-5.91, -1.17, 8.41], [-4.44, -3.58, 8.99], [-5.92, -4.62, 9.87], [-4.44, -0.85, 10.76], [-5.91, -3.14, 11.28], [-4.44, -2.29, 12.18], [-5.91, -1.4, 13.08], [-4.44, -3.69, 13.58], [-5.91, -4.59, 14.47], [-4.44, -0.9, 15.37], [-5.91, -3.19, 15.87], [-4.44, -2.29, 16.77], [-5.91, -1.4, 17.67], [-4.44, -3.69, 18.16], [-5.91, -4.59, 19.06], [-4.43, -0.94, 19.98], [-5.91, -3.25, 20.57], [-4.44, -2.33, 21.26], [-5.88, -1.35, 22.24], [-4.42, -3.54, 23.19], [-6.15, -4.81, 23.61], [-4.29, -1.16, 24.59], [-5.92, 1.71, 6.65], [-4.44, 2.21, 7.63], [-5.91, 3.41, 8.41], [-4.44, 1.0, 8.99], [-5.92, -0.03, 9.87], [-7.39, -5.44, 10.76], [-5.91, 1.45, 11.28], [-4.44, 2.29, 12.18], [-5.91, 3.19, 13.08], [-4.44, 0.9, 13.58], [-5.91, 0.0, 14.47], [-7.39, -5.49, 15.37], [-5.91, 1.4, 15.87], [-4.44, 2.29, 16.77], [-5.91, 3.19, 17.67], [-4.44, 0.9, 18.16], [-5.91, 0.0, 19.06], [-7.39, -5.51, 19.96], [-5.9, 1.31, 20.56], [-4.49, 2.35, 21.33], [-5.95, 3.21, 22.18], [-4.31, 1.0, 22.95], [-5.94, 0.11, 23.39], [-4.73, 3.52, 24.36], [-2.96, -2.87, 6.65], [-1.48, -2.38, 7.63], [-2.95, -1.17, 8.41], [-1.48, -3.58, 8.99], [-2.97, -4.62, 9.87], [-1.48, -0.85, 10.76], [-2.96, -3.14, 11.28], [-1.48, -2.29, 12.18], [-2.96, -1.4, 13.08], [-1.48, -3.69, 13.58], [-2.96, -4.59, 14.47], [-1.48, -0.9, 15.37], [-2.96, -3.19, 15.87], [-1.48, -2.29, 16.77], [-2.96, -1.4, 17.67], [-1.48, -3.69, 18.16], [-2.96, -4.59, 19.06], [-1.49, -0.92, 19.96], [-2.99, -3.25, 20.53], [-1.45, -2.25, 21.38], [-2.94, -1.39, 22.29], [-1.56, -3.68, 22.86], [-2.82, -4.88, 24.04], [-1.28, -0.82, 24.7], [-2.96, 1.71, 6.65], [-4.44, -6.96, 7.63], [-5.91, -5.76, 8.41], [-1.48, 1.0, 8.99], [-2.97, -0.03, 9.87], [-4.44, -5.44, 10.76], [-2.96, 1.45, 11.28], [-4.44, -6.88, 12.18], [-5.91, -5.98, 13.08], [-1.48, 0.9, 13.58], [-2.96, 0.0, 14.47], [-4.44, -5.49, 15.37], [-2.96, 1.4, 15.87], [-4.44, -6.88, 16.77], [-5.91, -5.98, 17.67], [-1.48, 0.9, 18.16], [-2.96, 0.0, 19.06], [-4.43, -5.51, 19.95], [-2.96, 1.37, 20.5], [-4.44, -6.89, 21.26], [-5.89, -5.92, 22.2], [-1.58, 1.0, 22.84], [-2.92, -0.1, 23.61], [-4.89, -5.58, 24.8], [-2.96, -7.46, 6.65], [-7.4, -2.38, 7.63], [-2.95, -5.76, 8.41], [-7.39, -3.58, 8.99], [-5.92, 4.55, 9.87], [-7.39, -0.85, 10.76], [-2.96, -7.72, 11.28], [-7.39, -2.29, 12.18], [-2.96, -5.98, 13.08], [-7.39, -3.69, 13.58], [0.0, 0.0, 14.47], [-7.39, -0.9, 15.37], [-2.96, -7.78, 15.87], [-7.39, -2.29, 16.77], [-2.96, -5.98, 17.67], [-7.39, -3.69, 18.16], [0.0, 0.0, 19.06], [-7.39, -0.9, 19.99], [-2.93, -7.8, 20.53], [-7.44, -2.19, 21.39], [-2.99, -5.98, 22.33], [-7.33, -3.51, 22.92], [-2.99, -8.63, 23.79], [-6.9, -0.63, 24.78], [-3.87, -2.55, 39.43], [-7.19, -0.86, 38.82], [-5.76, 4.28, 38.5], [-6.16, -3.1, 37.69], [-2.72, -7.02, 37.09], [-6.08, -0.63, 36.34], [-7.53, -4.67, 36.1], [-5.05, -2.89, 35.11], [-7.47, -2.2, 34.81], [-5.89, 4.19, 33.9], [-6.38, -4.33, 33.57], [-2.85, -7.1, 32.63], [-6.27, -1.98, 32.39], [-7.66, -4.75, 31.44], [-5.19, -4.09, 31.12], [-7.53, -2.26, 30.18], [-5.06, -1.61, 29.85], [-6.46, -4.38, 28.95], [-3.01, -8.47, 28.74], [-6.35, -2.03, 27.69], [-2.89, -5.97, 27.53], [-5.25, -4.27, 26.52], [-7.72, -3.6, 26.35], [-4.58, -2.76, 24.69], [-2.89, -7.13, 39.43], [-6.21, -5.44, 38.82], [-4.77, -0.3, 38.5], [-2.21, 1.49, 37.69], [-4.69, 2.15, 37.09], [-5.1, -5.22, 36.34], [-3.59, -0.09, 36.1], [-4.06, -7.47, 35.11], [-3.53, 2.39, 34.81], [-4.91, -0.4, 33.9], [-2.44, 0.26, 33.57], [-4.82, 2.08, 32.63], [-5.28, -6.57, 32.39], [-3.72, -0.16, 31.44], [-1.25, 0.5, 31.12], [-3.6, 2.31, 30.2], [-4.08, -6.21, 29.9], [-2.55, 0.2, 28.94], [-4.99, 0.71, 28.71], [-5.35, -6.64, 27.78], [-4.88, 3.18, 27.56], [-1.34, 0.28, 26.52], [-3.75, 1.09, 26.38], [-3.8, -6.8, 25.38], [-4.86, 2.04, 39.43], [-2.26, -0.86, 38.82], [-3.78, -4.89, 38.5], [-1.23, -3.1, 37.69], [-3.71, -2.44, 37.09], [-1.15, -0.63, 36.34], [-2.6, -4.67, 36.1], [-6.03, 1.7, 35.11], [-2.54, -2.2, 34.81], [-3.92, -4.98, 33.9], [-1.45, -4.33, 33.57], [-3.83, -2.51, 32.63], [-1.34, -1.98, 32.39], [-2.73, -4.75, 31.44], [-6.18, 0.5, 31.12], [-2.62, -2.28, 30.2], [-6.06, 2.97, 29.91], [-1.54, -4.36, 28.94], [-4.0, -3.86, 28.72], [-1.46, -2.04, 27.8], [-3.93, -1.36, 27.4], [-6.3, 0.41, 26.41], [-2.83, -3.51, 26.35], [-5.91, 2.65, 25.21]], "relaxed_positions_A": [[-5.92, -2.87, 6.65], [-4.44, -2.38, 7.63], [-5.91, -1.17, 8.41], [-4.44, -3.58, 8.99], [-5.92, -4.62, 9.87], [-4.44, -0.85, 10.76], [-5.91, -3.14, 11.28], [-4.44, -2.29, 12.18], [-5.91, -1.4, 13.08], [-4.44, -3.69, 13.58], [-5.91, -4.59, 14.47], [-4.44, -0.9, 15.37], [-5.91, -3.19, 15.87], [-4.44, -2.29, 16.77], [-5.91, -1.4, 17.67], [-4.44, -3.69, 18.16], [-5.91, -4.59, 19.06], [-4.43, -0.95, 19.97], [-5.91, -3.26, 20.56], [-4.44, -2.33, 21.27], [-5.89, -1.35, 22.22], [-4.42, -3.53, 23.18], [-6.15, -4.76, 23.66], [-4.35, -1.13, 24.5], [-5.92, 1.71, 6.65], [-4.44, 2.21, 7.63], [-5.91, 3.41, 8.41], [-4.44, 1.0, 8.99], [-5.92, -0.03, 9.87], [-7.39, -5.44, 10.76], [-5.91, 1.45, 11.28], [-4.44, 2.29, 12.18], [-5.91, 3.19, 13.08], [-4.44, 0.9, 13.58], [-5.91, 0.0, 14.47], [-7.39, -5.49, 15.37], [-5.91, 1.4, 15.87], [-4.44, 2.29, 16.77], [-5.91, 3.19, 17.67], [-4.44, 0.9, 18.16], [-5.91, 0.0, 19.06], [-7.4, -5.51, 19.95], [-5.89, 1.3, 20.55], [-4.47, 2.36, 21.35], [-5.95, 3.22, 22.18], [-4.31, 1.0, 22.92], [-5.95, 0.1, 23.39], [-4.74, 3.51, 24.36], [-2.96, -2.87, 6.65], [-1.48, -2.38, 7.63], [-2.95, -1.17, 8.41], [-1.48, -3.58, 8.99], [-2.97, -4.62, 9.87], [-1.48, -0.85, 10.76], [-2.96, -3.14, 11.28], [-1.48, -2.29, 12.18], [-2.96, -1.4, 13.08], [-1.48, -3.69, 13.58], [-2.96, -4.59, 14.47], [-1.48, -0.9, 15.37], [-2.96, -3.19, 15.87], [-1.48, -2.29, 16.77], [-2.96, -1.4, 17.67], [-1.48, -3.69, 18.16], [-2.96, -4.59, 19.06], [-1.49, -0.94, 19.95], [-2.99, -3.26, 20.52], [-1.43, -2.27, 21.37], [-2.93, -1.38, 22.27], [-1.55, -3.67, 22.85], [-2.83, -4.86, 24.05], [-1.3, -0.85, 24.7], [-2.96, 1.71, 6.65], [-4.44, -6.96, 7.63], [-5.91, -5.76, 8.41], [-1.48, 1.0, 8.99], [-2.97, -0.03, 9.87], [-4.44, -5.44, 10.76], [-2.96, 1.45, 11.28], [-4.44, -6.88, 12.18], [-5.91, -5.98, 13.08], [-1.48, 0.9, 13.58], [-2.96, 0.0, 14.47], [-4.44, -5.49, 15.37], [-2.96, 1.4, 15.87], [-4.44, -6.88, 16.77], [-5.91, -5.98, 17.67], [-1.48, 0.9, 18.16], [-2.96, 0.0, 19.06], [-4.43, -5.52, 19.94], [-2.96, 1.37, 20.48], [-4.46, -6.86, 21.3], [-5.9, -5.89, 22.21], [-1.59, 0.99, 22.82], [-2.93, -0.09, 23.58], [-4.89, -5.62, 24.78], [-2.96, -7.46, 6.65], [-7.4, -2.38, 7.63], [-2.95, -5.76, 8.41], [-7.39, -3.58, 8.99], [-5.92, 4.55, 9.87], [-7.39, -0.85, 10.76], [-2.96, -7.72, 11.28], [-7.39, -2.29, 12.18], [-2.96, -5.98, 13.08], [-7.39, -3.69, 13.58], [0.0, 0.0, 14.47], [-7.39, -0.9, 15.37], [-2.96, -7.78, 15.87], [-7.39, -2.29, 16.77], [-2.96, -5.98, 17.67], [-7.39, -3.69, 18.16], [0.0, 0.0, 19.06], [-7.39, -0.92, 19.97], [-2.95, -7.8, 20.52], [-7.45, -2.22, 21.37], [-2.98, -5.97, 22.34], [-7.34, -3.5, 22.93], [-3.0, -8.63, 23.81], [-6.93, -0.67, 24.76], [-3.89, -2.59, 39.49], [-7.21, -0.9, 38.88], [-5.78, 4.24, 38.56], [-6.18, -3.14, 37.75], [-2.74, -7.07, 37.15], [-6.1, -0.67, 36.4], [-7.55, -4.72, 36.16], [-5.07, -2.93, 35.17], [-7.49, -2.24, 34.86], [-5.91, 4.15, 33.95], [-6.4, -4.37, 33.63], [-2.87, -7.14, 32.69], [-6.29, -2.02, 32.45], [-7.68, -4.79, 31.5], [-5.21, -4.13, 31.18], [-7.55, -2.31, 30.23], [-5.1, -1.66, 29.9], [-6.47, -4.42, 28.98], [-3.0, -8.47, 28.75], [-6.32, -2.06, 27.71], [-2.85, -6.0, 27.53], [-5.21, -4.29, 26.52], [-7.69, -3.62, 26.37], [-4.53, -2.74, 24.69], [-2.91, -7.18, 39.49], [-6.23, -5.49, 38.88], [-4.79, -0.35, 38.56], [-2.23, 1.45, 37.75], [-4.71, 2.11, 37.15], [-5.12, -5.26, 36.4], [-3.61, -0.13, 36.16], [-4.08, -7.52, 35.17], [-3.55, 2.35, 34.86], [-4.93, -0.44, 33.95], [-2.46, 0.22, 33.63], [-4.84, 2.03, 32.69], [-5.3, -6.61, 32.45], [-3.74, -0.21, 31.5], [-1.27, 0.46, 31.18], [-3.62, 2.27, 30.22], [-4.11, -6.26, 29.95], [-2.56, 0.14, 29.0], [-5.0, 0.69, 28.75], [-5.32, -6.63, 27.78], [-4.85, 3.14, 27.55], [-1.28, 0.23, 26.51], [-3.71, 1.04, 26.41], [-3.81, -6.8, 25.39], [-4.88, 2.0, 39.49], [-2.28, -0.9, 38.88], [-3.8, -4.93, 38.56], [-1.25, -3.14, 37.75], [-3.73, -2.48, 37.15], [-1.17, -0.67, 36.4], [-2.62, -4.72, 36.16], [-6.05, 1.66, 35.17], [-2.56, -2.24, 34.86], [-3.94, -5.03, 33.95], [-1.47, -4.37, 33.63], [-3.85, -2.55, 32.69], [-1.36, -2.02, 32.45], [-2.75, -4.79, 31.5], [-6.2, 0.46, 31.18], [-2.63, -2.31, 30.23], [-6.08, 2.92, 29.97], [-1.54, -4.42, 28.99], [-3.99, -3.88, 28.75], [-1.43, -2.03, 27.82], [-3.9, -1.41, 27.49], [-6.24, 0.36, 26.38], [-2.78, -3.47, 26.34], [-5.94, 2.61, 25.18]], "largest_force_eV_per_A": 0.043}, "notes_on_the_results": {"warnings": ["The Fermi level has reached r²SCAN's own conduction band, whose carriers hold it back, so the barriers are less sure. The edges are read just behind the relaxed atoms.", "The joined cell has rearranged, moving an atom of Si in TiSi₂ by 1.4 Å, and another search could end elsewhere."]}, "run_times": ["structure search with the learned potential PET-MAD and D3 (192 atoms): 374 s on 16 vCPUs (Intel Xeon).", "r²SCAN+rVV10 potentials and edges of a bulk crystal in our DFT code (6 atoms): 4 s on 16 vCPUs (AMD EPYC).", "HSE06 band edges of a bulk crystal in our DFT code (6 atoms): 6 s on 16 vCPUs (AMD EPYC).", "r²SCAN+rVV10 relaxation of a slab in our DFT code, 3 runs (72 to 192 atoms): 41 to 612 s each on 16 vCPUs (AMD EPYC, Intel Xeon).", "r²SCAN+rVV10 single point of a slab in our DFT code (192 atoms): 204 s on 60 vCPUs (AMD EPYC).", "r²SCAN+rVV10 single point of a slab in our DFT code, 2 runs (72 to 120 atoms): 49 to 117 s each on 16 vCPUs (AMD EPYC)."]}